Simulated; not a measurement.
{"series": "The ideal strength of fcc crystals in biaxial tension in (1 1 0)", "what_changes": "the crystal", "about": "These values are gathered from the members' own records, and the series may have further members that aren't given here. A pair of members is compared in the methods that have both. The methods disagree on it if two put it in opposite orders, each by more than any stated margin, and it's otherwise too close to tell if one is within that margin. Signs are counted likewise. A percentage is null where the mean size is within the margin. Agreement between methods doesn't show that they're right.", "quantities": [{"quantity": "the peak stress, in GPa", "methods_and_checks": ["The ideal strength is the first peak of the true stress against the engineering strain, along a path that keeps the cell's periodicity and the symmetry that the load leaves. It is an upper bound for a crystal with no defects, and real ones usually fail far below it. Each functional followed its own path in VASP 6.6.1 (a patched build). Values of this sort haven't been checked against measurements."], "members": [{"member": "fcc Al", "note": "In r²SCAN the path becomes unstable at about 12.3% strain and 11.7 GPa, which is 92% of its highest stress, by a soft phonon at q = (0.5, 0.5, -0.5). Beyond that the crystal would leave this path. It may fail there, or turn into a less symmetric form that carries more, which wasn't followed.", "r2SCAN": 12.6, "PBEsol": 12.1, "RPBE": 10.7}, {"member": "fcc Cu", "note": "In r²SCAN the path becomes unstable at about 7.3% strain and 16.0 GPa, which is 65% of its highest stress, by a long elastic wave that runs along about (0, 0, 1) in x, y and z and moves the atoms along (0, 1, 0). Beyond that the crystal would leave this path. It may fail there, or turn into a less symmetric form that carries more, which wasn't followed.", "r2SCAN": 24.8, "PBEsol": 25.9, "RPBE": 19.0}, {"member": "fcc Ru", "note": "In r²SCAN the path becomes unstable at about 3.0% strain and 18.0 GPa, which is 40% of its highest stress, by a soft phonon at q = (1, 0, 0). Beyond that the crystal would leave this path. It may fail there, or turn into a less symmetric form that carries more, which wasn't followed.", "r2SCAN": 45.2, "PBEsol": 47.5, "RPBE": 40.0}, {"member": "fcc Rh", "note": "In r²SCAN the path becomes unstable at about 8.3% strain and 31.5 GPa, which is 85% of its highest stress, by a soft phonon at q = (1, 0, 0.5). Beyond that the crystal would leave this path. It may fail there, or turn into a less symmetric form that carries more, which wasn't followed. At the highest stress, r²SCAN has a state with moments of up to 1.23 μB that is 51.1 meV an atom lower. On the same structure its stress is about 31.0 GPa, against 37.2 without spin.", "r2SCAN": 37.2, "PBEsol": 40.1, "RPBE": 32.0}, {"member": "fcc Ir", "note": "In r²SCAN the path becomes unstable at about 7.3% strain and 40.2 GPa, which is 79% of its highest stress, by a soft phonon at q = (1, 0, 0.5). Beyond that the crystal would leave this path. It may fail there, or turn into a less symmetric form that carries more, which wasn't followed.", "r2SCAN": 51.0, "PBEsol": 52.7, "RPBE": 44.6}], "agreement": {"margin": 0.2, "all methods": {"on_each_member's_sign": {"agree": 5, "disagree": 0}, "on_each_pair's_order": {"agree": 10, "disagree": 0}}, "PBEsol against r2SCAN": {"on_each_member's_sign": {"agree": 5, "disagree": 0}, "on_each_pair's_order": {"agree": 10, "disagree": 0}, "mean_difference": 1.5, "mean_absolute_difference_as_percent_of_the_mean_size": 5.0, "mean_absolute_difference_in_changes_between_members_as_percent_of_their_mean_size": 8.2}, "RPBE against r2SCAN": {"on_each_member's_sign": {"agree": 5, "disagree": 0}, "on_each_pair's_order": {"agree": 10, "disagree": 0}, "mean_difference": -4.9, "mean_absolute_difference_as_percent_of_the_mean_size": 14.3, "mean_absolute_difference_in_changes_between_members_as_percent_of_their_mean_size": 9.9}}}, {"quantity": "the strain at the peak, in per cent", "methods_and_checks": ["The ideal strength is the first peak of the true stress against the engineering strain, along a path that keeps the cell's periodicity and the symmetry that the load leaves. It is an upper bound for a crystal with no defects, and real ones usually fail far below it. Each functional followed its own path in VASP 6.6.1 (a patched build). Values of this sort haven't been checked against measurements."], "members": [{"member": "fcc Al", "note": "In r²SCAN the path becomes unstable at about 12.3% strain and 11.7 GPa, which is 92% of its highest stress, by a soft phonon at q = (0.5, 0.5, -0.5). Beyond that the crystal would leave this path. It may fail there, or turn into a less symmetric form that carries more, which wasn't followed.", "r2SCAN": 18.0, "PBEsol": 22.0, "RPBE": 20.0}, {"member": "fcc Cu", "note": "In r²SCAN the path becomes unstable at about 7.3% strain and 16.0 GPa, which is 65% of its highest stress, by a long elastic wave that runs along about (0, 0, 1) in x, y and z and moves the atoms along (0, 1, 0). Beyond that the crystal would leave this path. It may fail there, or turn into a less symmetric form that carries more, which wasn't followed.", "r2SCAN": 22.0, "PBEsol": 20.0, "RPBE": 20.0}, {"member": "fcc Ru", "note": "In r²SCAN the path becomes unstable at about 3.0% strain and 18.0 GPa, which is 40% of its highest stress, by a soft phonon at q = (1, 0, 0). Beyond that the crystal would leave this path. It may fail there, or turn into a less symmetric form that carries more, which wasn't followed.", "r2SCAN": 14.0, "PBEsol": 14.0, "RPBE": 14.0}, {"member": "fcc Rh", "note": "In r²SCAN the path becomes unstable at about 8.3% strain and 31.5 GPa, which is 85% of its highest stress, by a soft phonon at q = (1, 0, 0.5). Beyond that the crystal would leave this path. It may fail there, or turn into a less symmetric form that carries more, which wasn't followed. At the highest stress, r²SCAN has a state with moments of up to 1.23 μB that is 51.1 meV an atom lower. On the same structure its stress is about 31.0 GPa, against 37.2 without spin.", "r2SCAN": 14.0, "PBEsol": 14.0, "RPBE": 14.0}, {"member": "fcc Ir", "note": "In r²SCAN the path becomes unstable at about 7.3% strain and 40.2 GPa, which is 79% of its highest stress, by a soft phonon at q = (1, 0, 0.5). Beyond that the crystal would leave this path. It may fail there, or turn into a less symmetric form that carries more, which wasn't followed.", "r2SCAN": 14.0, "PBEsol": 14.0, "RPBE": 14.0}], "agreement": {"margin": 2.0, "all methods": {"on_each_member's_sign": {"agree": 5, "disagree": 0}, "on_each_pair's_order": {"agree": 6, "disagree": 0, "too_close_to_tell": 4}}, "PBEsol against r2SCAN": {"on_each_member's_sign": {"agree": 5, "disagree": 0}, "on_each_pair's_order": {"agree": 6, "disagree": 0, "too_close_to_tell": 4}, "mean_difference": 0.4, "mean_absolute_difference_as_percent_of_the_mean_size": 7.3, "mean_absolute_difference_in_changes_between_members_as_percent_of_their_mean_size": 60.0}, "RPBE against r2SCAN": {"on_each_member's_sign": {"agree": 5, "disagree": 0}, "on_each_pair's_order": {"agree": 6, "disagree": 0, "too_close_to_tell": 4}, "mean_difference": 0.0, "mean_absolute_difference_as_percent_of_the_mean_size": 4.9, "mean_absolute_difference_in_changes_between_members_as_percent_of_their_mean_size": 40.0}}}]}